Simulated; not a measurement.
{"formula": "NiIrSn2", "space_group": "Pnnm", "property": "Bader charges", "method": {"name": "r²SCAN, with Bader's analysis of the density", "program": "our DFT code", "known_error": "In our tests on over 100 crystals, our DFT code's and VASP's mean charges of an element differed by 0.01 e in the median, and by about 0.3 e at most, in perchlorates, where our DFT code's match a calculation with all the electrons."}, "notes": ["A Bader charge is not an oxidation state: in a salt it's usually smaller, and in an alloy it also counts how the atoms share the space.", "Our own script averages the atoms' charges, and gives any maximum of the density on a bond between two like atoms of a non-metal or metalloid to those atoms.", "Electrons between the atoms, as in an electride, count as an atom's unless the density has a maximum there.", "The values leave out spin–orbit coupling."], "structure": {"cell": {"a": 5.288, "b": 7.005, "c": 3.978}, "sites": [["Ni", "2a", 0, 0, 0], ["Ir", "2d", 0, 0.5, 0.5], ["Sn", "4g", 0.2551, 0.3316, 0]], "relaxed_in": "r²SCAN", "starting_structure": "a guess, made by putting other elements into another crystal's structure, and relaxing or resizing it with learned potentials"}, "values": {"mean_charges_e": {"Ni": -0.26, "Ir": -1.11, "Sn": 0.69}, "mean_basin_volumes_Å3": {"Ni": 14.1, "Ir": 22.0, "Sn": 18.8}}, "ground_state": {"method": "r²SCAN", "program": "our DFT code", "energy_above_hull_meV_per_atom": 0, "magnetic_order": "none"}, "run_times": {"this_property": ["Our DFT code, r²SCAN single point with Bader charges (8 atoms, 630 k-points): 37 s on 4 vCPUs (AMD EPYC)."]}}